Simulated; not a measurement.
{"formula": "Pd13In9", "space_group": "C2/m", "property": "orbital make-up of the electronic states", "method": {"name": "r²SCAN, with Löwdin's projections of the states", "program": "our DFT code", "known_error": "In our tests on 61 crystals, our DFT code and VASP agreed within 0.05 eV on a centre and 1 point on a share nine times in ten, but another choice of orbitals often changes a share by 10 to 60% of itself, and typically moves a centre by 0.1 eV, or by 0.3 for an early metal's d and 0.7 for a metal's p."}, "notes": ["Our DFT code projects the states on free atoms' orbitals, made orthogonal by Löwdin's method, and our own script averages over energy, so counts and shares are approximate.", "A shell's centre is the mean energy of the middle 80% of its filled states, over all its element's atoms, and its marks are the means around their 10% and 90% points. Its count includes its share of the bonds, so a formally empty shell has one too.", "Energies are from the Fermi level, and states are counted down to −12 eV, or −17 for In 5s and In 5p. A shell may have gaps between its marks, so its centre is a mean and needn't be a level. Weight in a distant band can pull a mark far out, and the centre too.", "Densities of states are of both spins, and are converged to about 5%, except beside narrow peaks and in dips. Those at the Fermi level are averaged over about 0.1 eV, so beside a steep edge they take in its tail.", "The rest of the states lies in shells that aren't named, such as most elements' outer s, or in no orbital, as between the atoms. Most metals' empty p shells aren't projected on, so their neighbours' counts and shares take in part of that weight.", "These states are calculated without spin–orbit coupling, which would split In 5p."], "structure": {"cell": {"a": 11.212, "b": 8.848, "c": 9.533, "beta": 125.88}, "sites": [["Pd", "2a", 0, 0, 0], ["Pd", "4f", 0.25, 0.25, 0.5], ["Pd", "4h", 0, 0.2555, 0.5], ["Pd", "4i", 0.2574, 0, 0.01], ["Pd", "4i", 0.4528, 0, 0.6805], ["Pd", "8j", 0.1957, 0.262, 0.159], ["In", "2b", 0, 0.5, 0], ["In", "4i", 0.1747, 0, 0.614], ["In", "4i", 0.2953, 0, 0.3328], ["In", "8j", 0.0388, 0.2103, 0.809]], "relaxed_in": "r²SCAN", "starting_structure": "a guess, made by putting other elements into another crystal's structure, and relaxing or resizing it with learned potentials"}, "values": {"filled_shells": {"Pd 4d": {"electrons_per_atom": 9.4, "centre_eV": -3.0, "lower_mark_eV": -4.6, "upper_mark_eV": -1.5}, "In 5s": {"electrons_per_atom": 1.1, "centre_eV": -5.99, "lower_mark_eV": -8.2, "upper_mark_eV": -1.4}, "In 5p": {"electrons_per_atom": 1.9, "centre_eV": -3.49, "lower_mark_eV": -6.8, "upper_mark_eV": -0.5}}, "states_at_the_fermi_level_per_eV_per_atom": 0.36, "mean_states_per_eV_per_atom_in_ranges_from_the_fermi_level": {"−1.5 to 0 eV": 0.5, "−0.3 to 0 eV": 0.34, "0 to 0.3 eV": 0.34, "0 to 1.5 eV": 0.31}, "shares_at_the_fermi_level_percent": {"In 5p": 46, "Pd 4d": 38, "In 5s": 8, "the rest": 8}, "states_at_the_fermi_level_per_eV_per_atom_of_its_element": {"Pd 4d": 0.23, "In 5s": 0.07, "In 5p": 0.4}}, "ground_state": {"method": "r²SCAN", "program": "our DFT code", "energy_above_hull_meV_per_atom": 0, "magnetic_order": "none"}, "notes_on_the_results": {"notes": ["Within 1.5 eV of the Fermi level the density of states, per eV and atom and averaged over about 0.1 eV, is highest (1.04) at the lower end of that range. Within 1.5 eV of the Fermi level it is lowest (0.22) at the upper end of that range."]}, "run_times": {"this_property": ["Our DFT code, r²SCAN single point with density of states (22 atoms, 6×6×6 k-mesh, 11×11×11 k-mesh for the density of states): 3.8 min on 16 vCPUs (Intel Xeon)."]}}